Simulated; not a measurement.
{"series": "Thermal ALD from Rh(CH2CHCH2)(CO)2 and O3 and then H2", "what_changes": "the film or its face", "about": "These values are gathered from the members' own records, and the series may have further members that aren't given here. A pair of members is compared in the methods that have both. The methods disagree on it if two put it in opposite orders, each by more than any stated margin, and it's otherwise too close to tell if one is within that margin. Signs are counted likewise. A percentage is null where the mean size is within the margin. Agreement between methods doesn't show that they're right.", "quantities": [{"quantity": "the lowest temperature at which the film grows, limited or not, in K", "methods_and_checks": ["Our own mean-field simulations of thermal ALD on one face of the film, every 25 °C from 50 to 650 °C, with rate constants from plane-wave DFT: rev-vdW-DF2's structures and vibrations, and each functional's single points. Doses are 10 Pa of the precursor for 2 s and 100 Pa of each co-reactant for 10 s. optB88-vdW is close kin to rev-vdW-DF2, and RPBE has no dispersion, which can give a molecule a false barrier to landing. The model has only the film's own surface and buries free carbon only where a quantity says so, so it can miss the decomposition that ends a real window. It assumes that by-products never return, so that an uphill cycle can run, that a dose of Si or B limits itself, and that just one layer of a compound film can react in a cycle, and mixes freely. It also assumes that H and a co-reactant's own species don't crowd the precursor's, though in DFT's layers they do. Many windows rest on that, so a note gives rev-vdW-DF2's value with shared crowding where it differs. Each cycle has its own list of steps, whose choice can change a carbon-bearing precursor's growth hundreds of times, and decide whether there is any. A full layer can jam, since a step's products need their whole size in it, which can give a false lack of growth. Growth counts as the film's where it's near its composition, the precursor doesn't go on depositing with its residues, and no one foreign solid stays favoured, with over one atom a nm² of its foreign elements on the face, through all the doses (in unlimited growth, the precursor's) of the last cycle, or of most of the last ones where they swing. One usually is after some dose, so a real film may be impure. Growth doesn't count as self-limited where a longer dose of the precursor, or of a co-reactant with Al or Zn, was found to raise the deposit steeply, to several layers. All four functionals put every checked deposition from a halide, a carbonyl or RuO4 too far uphill, by about half of its enthalpy's mean size, so a lack of growth, or etching, may be false even where they agree. This model missed our pass mark against published processes (70% of each outcome right, and temperatures within 50 K, better than guessing their median and 75% in order). So did an earlier version, whose cases guided its changes. It ran at its own doses, on flat faces, and is fitted to no case, but wasn't built blind to any. Growth counted, self-limited or not, at any temperature that the paper tried, unless one foreign solid stayed favoured. The figures are rev-vdW-DF2's. Its new cases are too few for a pass. Of 6 processes that grew the metal, it grew it in 3, but all of those are just old cases with one more dose. In 6 that grew an oxide or a nitride, it grew no metal, but nothing else either. For 7 precursors, its temperatures of decomposition were a mean 219 K from the published ones (42% of the absolute temperature; +162 K with its sign), or 120 K (23%; +40 K) if their carbon can become graphite, against 85 K for guessing their median. Many of the published ones are only upper bounds, and one is disputed. On the old cases, which are no test of the changes, it grew the metal in 19 of the 24 that did (RPBE in 4, and rev-vdW-DF2 in 2 if every adsorbate crowds every other), and wrongly in 3 of the 11 that didn't. It was off by 78 K (16%; +58 K) in 18 lowest reported temperatures of growth, against 47 K for guessing, and by 267 K (50%; +255 K) in 8 of decomposition, or 126 K (24%; +37 K) with graphite, against 86 K. Temperatures outside 50 to 650 °C count as those ends, and without graphite 9 of the 15 precursors didn't decompose below 650 °C. Most of the processes that grew the metal burn the ligands of Ru, Rh or Ir, and none confirms the model's growth from a chloride, or of a silicide or an aluminide. The model also missed our pass mark on published processes for Co, Cu, Ni, Pt, W and four nitrides, with no silicide or aluminide among them. They were listed beforehand, but the model was then changed after runs on closely related cycles, and a few weren't calculated. In rev-vdW-DF2 it grew the metal in 13 of 15 that did (7 if every adsorbate crowds every other, and 4 in RPBE), though two of those were only a Cu precursor's own decomposition. The count stayed at 13 until more of nitrogen's steps were added, which made it 14, but that came after these results had been seen, so the gain is no test. It grew the metal in just 2 of 12 more that had been set aside as poorer tests. It grew a conducting nitride in 2 of 10 that did, and only from 450 °C. Of 28 that gave an oxide, another nitride or nothing, it wrongly grew the conductor in 11 (4 with that crowding), and nothing in 14. With O₂ or O₃ as the only co-reactant, all 12 processes of Co, Cu, Ni and W really gave oxides, but it gave the metal in 7. It was off by a mean 122 K (23% of the absolute temperature; +89 K with its sign) in 11 lowest reported temperatures of growth, most of all on the nitrides, against 79 K for guessing their median. In 11 temperatures of decomposition, many only bounds and none on Cu or Ni, it was off by 264 K (51%; +264 K), or 135 K (26%; +84 K) with graphite, against 66 K. Those figures count as 650 °C the 2 that didn't grow below that, and the 7 that didn't decompose (1 with graphite)."], "members": [{"member": "Rh(100)", "note": "Perhaps lower in rev-vdW-DF2, r²SCAN+rVV10 and optB88-vdW. At 225 °C rev-vdW-DF2 favours solid C after Rh(CH2CHCH2)(CO)2, by 0.90 eV an atom; and RhO2 after O3, by 0.50 eV an atom. The model keeps such atoms on top, for another dose to remove, so a real film may be less pure, or that solid. The precursor's carbon has no sink in the model's main runs, so any that stays shuts the face, and limits the growth by assumption. A lack of deposition by the precursor alone, or a window's upper end, is therefore no sign that it's stable. Only bare C atoms and chains become graphite, so any other fragments can jam the face, and delay that by over 100 K. RhO2 leaves as fast as its vapour pressure in the model allows at 350 to 450 °C in RPBE. That rate is an upper bound, and the pressure can be several powers of ten off, so any etching, onset or end of growth there is unsure. Near or below the simulated amounts of C* and O*, DFT's layers rebuild the face or react, so their saturation is unsure, and a real face may go on reacting.", "rev-vdW-DF2": 323.0, "r²SCAN+rVV10": 323.0, "optB88-vdW": 323.0, "RPBE": 348.0}, {"member": "Rh(111)", "note": "With shared crowding, none. The model keeps such atoms on top, for another dose to remove, so a real film may be less pure, or that solid. The precursor's carbon has no sink in the model's main runs, so any that stays shuts the face, and limits the growth by assumption. A lack of deposition by the precursor alone, or a window's upper end, is therefore no sign that it's stable. Only bare C atoms and chains become graphite, so any other fragments can jam the face, and delay that by over 100 K.", "rev-vdW-DF2": 348.0, "r²SCAN+rVV10": 348.0, "optB88-vdW": 373.0, "RPBE": 348.0}, {"member": "Rh(211)", "note": "Perhaps lower in rev-vdW-DF2, r²SCAN+rVV10 and RPBE. With shared crowding, 523 K. The cycles already deposit from 323 K in optB88-vdW (solid C), and only the favouring of that solid keeps this from counting. How much of it would form wasn't calculated. At 225 °C rev-vdW-DF2 favours solid C after Rh(CH2CHCH2)(CO)2, by 1.05 eV an atom; and RhO2 after O3, by 1.13 eV an atom. The model keeps such atoms on top, for another dose to remove, so a real film may be less pure, or that solid. In the model all sites are alike, and each fragment and top has the best place that was found, so on this face every site can act as the step's edge, and the terraces have no paths of their own. As the precursor lands, a ligand already lets go of much of its hold on the metal, so its binding includes that, and its first barriers aren't those of the whole molecule. Whether a search finds such a form is partly chance, and can make similar precursors' binding differ by over 2 eV. The precursor's carbon has no sink in the model's main runs, so any that stays shuts the face, and limits the growth by assumption. A lack of deposition by the precursor alone, or a window's upper end, is therefore no sign that it's stable. Only bare C atoms and chains become graphite, so any other fragments can jam the face, and delay that by over 100 K. RhO2 leaves as fast as its vapour pressure in the model allows at 375 to 650 °C in RPBE. That rate is an upper bound, and the pressure can be several powers of ten off, so any etching, onset or end of growth there is unsure. Such swings need the model's uniform layer, and may not be real.", "rev-vdW-DF2": 323.0, "r²SCAN+rVV10": 323.0, "optB88-vdW": 348.0, "RPBE": 323.0}], "agreement": {"margin": 25.0, "all methods but RPBE": {"on_each_member's_sign": {"agree": 3, "disagree": 0}, "on_each_pair's_order": {"agree": 0, "disagree": 0, "too_close_to_tell": 3}}, "all methods": {"on_each_member's_sign": {"agree": 3, "disagree": 0}, "on_each_pair's_order": {"agree": 0, "disagree": 0, "too_close_to_tell": 3}}, "r²SCAN+rVV10 against rev-vdW-DF2": {"on_each_member's_sign": {"agree": 3, "disagree": 0}, "on_each_pair's_order": {"agree": 0, "disagree": 0, "too_close_to_tell": 3}, "mean_difference": 0.0, "mean_absolute_difference_as_percent_of_the_mean_size": 0.0, "mean_absolute_difference_in_changes_between_members_as_percent_of_their_mean_size": null}, "optB88-vdW against rev-vdW-DF2": {"on_each_member's_sign": {"agree": 3, "disagree": 0}, "on_each_pair's_order": {"agree": 0, "disagree": 0, "too_close_to_tell": 3}, "mean_difference": 16.7, "mean_absolute_difference_as_percent_of_the_mean_size": 5.0, "mean_absolute_difference_in_changes_between_members_as_percent_of_their_mean_size": null}, "RPBE against rev-vdW-DF2": {"on_each_member's_sign": {"agree": 3, "disagree": 0}, "on_each_pair's_order": {"agree": 0, "disagree": 0, "too_close_to_tell": 3}, "mean_difference": 8.33, "mean_absolute_difference_as_percent_of_the_mean_size": 2.5, "mean_absolute_difference_in_changes_between_members_as_percent_of_their_mean_size": null}}}, {"quantity": "the lowest temperature at which the precursor by itself goes on depositing its metal, or a carbide, nitride, oxide or phosphide of it, in K", "methods_and_checks": ["Our own mean-field simulations of thermal ALD on one face of the film, every 25 °C from 50 to 650 °C, with rate constants from plane-wave DFT: rev-vdW-DF2's structures and vibrations, and each functional's single points. Doses are 10 Pa of the precursor for 2 s and 100 Pa of each co-reactant for 10 s. optB88-vdW is close kin to rev-vdW-DF2, and RPBE has no dispersion, which can give a molecule a false barrier to landing. The model has only the film's own surface and buries free carbon only where a quantity says so, so it can miss the decomposition that ends a real window. It assumes that by-products never return, so that an uphill cycle can run, that a dose of Si or B limits itself, and that just one layer of a compound film can react in a cycle, and mixes freely. It also assumes that H and a co-reactant's own species don't crowd the precursor's, though in DFT's layers they do. Many windows rest on that, so a note gives rev-vdW-DF2's value with shared crowding where it differs. Each cycle has its own list of steps, whose choice can change a carbon-bearing precursor's growth hundreds of times, and decide whether there is any. A full layer can jam, since a step's products need their whole size in it, which can give a false lack of growth. Growth counts as the film's where it's near its composition, the precursor doesn't go on depositing with its residues, and no one foreign solid stays favoured, with over one atom a nm² of its foreign elements on the face, through all the doses (in unlimited growth, the precursor's) of the last cycle, or of most of the last ones where they swing. One usually is after some dose, so a real film may be impure. Growth doesn't count as self-limited where a longer dose of the precursor, or of a co-reactant with Al or Zn, was found to raise the deposit steeply, to several layers. All four functionals put every checked deposition from a halide, a carbonyl or RuO4 too far uphill, by about half of its enthalpy's mean size, so a lack of growth, or etching, may be false even where they agree. This model missed our pass mark against published processes (70% of each outcome right, and temperatures within 50 K, better than guessing their median and 75% in order). So did an earlier version, whose cases guided its changes. It ran at its own doses, on flat faces, and is fitted to no case, but wasn't built blind to any. Growth counted, self-limited or not, at any temperature that the paper tried, unless one foreign solid stayed favoured. The figures are rev-vdW-DF2's. Its new cases are too few for a pass. Of 6 processes that grew the metal, it grew it in 3, but all of those are just old cases with one more dose. In 6 that grew an oxide or a nitride, it grew no metal, but nothing else either. For 7 precursors, its temperatures of decomposition were a mean 219 K from the published ones (42% of the absolute temperature; +162 K with its sign), or 120 K (23%; +40 K) if their carbon can become graphite, against 85 K for guessing their median. Many of the published ones are only upper bounds, and one is disputed. On the old cases, which are no test of the changes, it grew the metal in 19 of the 24 that did (RPBE in 4, and rev-vdW-DF2 in 2 if every adsorbate crowds every other), and wrongly in 3 of the 11 that didn't. It was off by 78 K (16%; +58 K) in 18 lowest reported temperatures of growth, against 47 K for guessing, and by 267 K (50%; +255 K) in 8 of decomposition, or 126 K (24%; +37 K) with graphite, against 86 K. Temperatures outside 50 to 650 °C count as those ends, and without graphite 9 of the 15 precursors didn't decompose below 650 °C. Most of the processes that grew the metal burn the ligands of Ru, Rh or Ir, and none confirms the model's growth from a chloride, or of a silicide or an aluminide. The model also missed our pass mark on published processes for Co, Cu, Ni, Pt, W and four nitrides, with no silicide or aluminide among them. They were listed beforehand, but the model was then changed after runs on closely related cycles, and a few weren't calculated. In rev-vdW-DF2 it grew the metal in 13 of 15 that did (7 if every adsorbate crowds every other, and 4 in RPBE), though two of those were only a Cu precursor's own decomposition. The count stayed at 13 until more of nitrogen's steps were added, which made it 14, but that came after these results had been seen, so the gain is no test. It grew the metal in just 2 of 12 more that had been set aside as poorer tests. It grew a conducting nitride in 2 of 10 that did, and only from 450 °C. Of 28 that gave an oxide, another nitride or nothing, it wrongly grew the conductor in 11 (4 with that crowding), and nothing in 14. With O₂ or O₃ as the only co-reactant, all 12 processes of Co, Cu, Ni and W really gave oxides, but it gave the metal in 7. It was off by a mean 122 K (23% of the absolute temperature; +89 K with its sign) in 11 lowest reported temperatures of growth, most of all on the nitrides, against 79 K for guessing their median. In 11 temperatures of decomposition, many only bounds and none on Cu or Ni, it was off by 264 K (51%; +264 K), or 135 K (26%; +84 K) with graphite, against 66 K. Those figures count as 650 °C the 2 that didn't grow below that, and the 7 that didn't decompose (1 with graphite)."], "members": [{"member": "Rh(100)", "note": "No temperature can be given in rev-vdW-DF2, r²SCAN+rVV10, optB88-vdW and RPBE. The precursor's carbon has no sink in the model's main runs, so any that stays shuts the face, and limits the growth by assumption. A lack of deposition by the precursor alone, or a window's upper end, is therefore no sign that it's stable. Only bare C atoms and chains become graphite, so any other fragments can jam the face, and delay that by over 100 K. Near or below the simulated amounts of C* and O*, DFT's layers rebuild the face or react, so their saturation is unsure, and a real face may go on reacting."}, {"member": "Rh(111)", "note": "With shared crowding, 473 K. The precursor's carbon has no sink in the model's main runs, so any that stays shuts the face, and limits the growth by assumption. A lack of deposition by the precursor alone, or a window's upper end, is therefore no sign that it's stable. Only bare C atoms and chains become graphite, so any other fragments can jam the face, and delay that by over 100 K.", "rev-vdW-DF2": 498.0, "r²SCAN+rVV10": 498.0, "optB88-vdW": 473.0, "RPBE": 473.0}, {"member": "Rh(211)", "note": "With shared crowding, 523 K. In the model all sites are alike, and each fragment and top has the best place that was found, so on this face every site can act as the step's edge, and the terraces have no paths of their own. As the precursor lands, a ligand already lets go of much of its hold on the metal, so its binding includes that, and its first barriers aren't those of the whole molecule. Whether a search finds such a form is partly chance, and can make similar precursors' binding differ by over 2 eV. The precursor's carbon has no sink in the model's main runs, so any that stays shuts the face, and limits the growth by assumption. A lack of deposition by the precursor alone, or a window's upper end, is therefore no sign that it's stable. Only bare C atoms and chains become graphite, so any other fragments can jam the face, and delay that by over 100 K.", "rev-vdW-DF2": 723.0, "r²SCAN+rVV10": 748.0, "optB88-vdW": 548.0, "RPBE": 723.0}], "agreement": {"margin": 25.0, "all methods but RPBE": {"on_each_member's_sign": {"agree": 2, "disagree": 0}, "on_each_pair's_order": {"agree": 1, "disagree": 0}}, "all methods": {"on_each_member's_sign": {"agree": 2, "disagree": 0}, "on_each_pair's_order": {"agree": 1, "disagree": 0}}, "r²SCAN+rVV10 against rev-vdW-DF2": {"on_each_member's_sign": {"agree": 2, "disagree": 0}, "on_each_pair's_order": {"agree": 1, "disagree": 0}, "mean_difference": 12.5, "mean_absolute_difference_as_percent_of_the_mean_size": 2.0, "mean_absolute_difference_in_changes_between_members_as_percent_of_their_mean_size": 11.1}, "optB88-vdW against rev-vdW-DF2": {"on_each_member's_sign": {"agree": 2, "disagree": 0}, "on_each_pair's_order": {"agree": 1, "disagree": 0}, "mean_difference": -100.0, "mean_absolute_difference_as_percent_of_the_mean_size": 16.4, "mean_absolute_difference_in_changes_between_members_as_percent_of_their_mean_size": 66.7}, "RPBE against rev-vdW-DF2": {"on_each_member's_sign": {"agree": 2, "disagree": 0}, "on_each_pair's_order": {"agree": 1, "disagree": 0}, "mean_difference": -12.5, "mean_absolute_difference_as_percent_of_the_mean_size": 2.0, "mean_absolute_difference_in_changes_between_members_as_percent_of_their_mean_size": 11.1}}}, {"quantity": "the lowest temperature at which one dose of the precursor by itself leaves a C atom a nm² in broken ligands, in K", "methods_and_checks": ["Our own mean-field simulations of thermal ALD on one face of the film, every 25 °C from 50 to 650 °C, with rate constants from plane-wave DFT: rev-vdW-DF2's structures and vibrations, and each functional's single points. Doses are 10 Pa of the precursor for 2 s and 100 Pa of each co-reactant for 10 s. optB88-vdW is close kin to rev-vdW-DF2, and RPBE has no dispersion, which can give a molecule a false barrier to landing. The model has only the film's own surface and buries free carbon only where a quantity says so, so it can miss the decomposition that ends a real window. It assumes that by-products never return, so that an uphill cycle can run, that a dose of Si or B limits itself, and that just one layer of a compound film can react in a cycle, and mixes freely. It also assumes that H and a co-reactant's own species don't crowd the precursor's, though in DFT's layers they do. Many windows rest on that, so a note gives rev-vdW-DF2's value with shared crowding where it differs. Each cycle has its own list of steps, whose choice can change a carbon-bearing precursor's growth hundreds of times, and decide whether there is any. A full layer can jam, since a step's products need their whole size in it, which can give a false lack of growth. Growth counts as the film's where it's near its composition, the precursor doesn't go on depositing with its residues, and no one foreign solid stays favoured, with over one atom a nm² of its foreign elements on the face, through all the doses (in unlimited growth, the precursor's) of the last cycle, or of most of the last ones where they swing. One usually is after some dose, so a real film may be impure. Growth doesn't count as self-limited where a longer dose of the precursor, or of a co-reactant with Al or Zn, was found to raise the deposit steeply, to several layers. All four functionals put every checked deposition from a halide, a carbonyl or RuO4 too far uphill, by about half of its enthalpy's mean size, so a lack of growth, or etching, may be false even where they agree. This model missed our pass mark against published processes (70% of each outcome right, and temperatures within 50 K, better than guessing their median and 75% in order). So did an earlier version, whose cases guided its changes. It ran at its own doses, on flat faces, and is fitted to no case, but wasn't built blind to any. Growth counted, self-limited or not, at any temperature that the paper tried, unless one foreign solid stayed favoured. The figures are rev-vdW-DF2's. Its new cases are too few for a pass. Of 6 processes that grew the metal, it grew it in 3, but all of those are just old cases with one more dose. In 6 that grew an oxide or a nitride, it grew no metal, but nothing else either. For 7 precursors, its temperatures of decomposition were a mean 219 K from the published ones (42% of the absolute temperature; +162 K with its sign), or 120 K (23%; +40 K) if their carbon can become graphite, against 85 K for guessing their median. Many of the published ones are only upper bounds, and one is disputed. On the old cases, which are no test of the changes, it grew the metal in 19 of the 24 that did (RPBE in 4, and rev-vdW-DF2 in 2 if every adsorbate crowds every other), and wrongly in 3 of the 11 that didn't. It was off by 78 K (16%; +58 K) in 18 lowest reported temperatures of growth, against 47 K for guessing, and by 267 K (50%; +255 K) in 8 of decomposition, or 126 K (24%; +37 K) with graphite, against 86 K. Temperatures outside 50 to 650 °C count as those ends, and without graphite 9 of the 15 precursors didn't decompose below 650 °C. Most of the processes that grew the metal burn the ligands of Ru, Rh or Ir, and none confirms the model's growth from a chloride, or of a silicide or an aluminide. The model also missed our pass mark on published processes for Co, Cu, Ni, Pt, W and four nitrides, with no silicide or aluminide among them. They were listed beforehand, but the model was then changed after runs on closely related cycles, and a few weren't calculated. In rev-vdW-DF2 it grew the metal in 13 of 15 that did (7 if every adsorbate crowds every other, and 4 in RPBE), though two of those were only a Cu precursor's own decomposition. The count stayed at 13 until more of nitrogen's steps were added, which made it 14, but that came after these results had been seen, so the gain is no test. It grew the metal in just 2 of 12 more that had been set aside as poorer tests. It grew a conducting nitride in 2 of 10 that did, and only from 450 °C. Of 28 that gave an oxide, another nitride or nothing, it wrongly grew the conductor in 11 (4 with that crowding), and nothing in 14. With O₂ or O₃ as the only co-reactant, all 12 processes of Co, Cu, Ni and W really gave oxides, but it gave the metal in 7. It was off by a mean 122 K (23% of the absolute temperature; +89 K with its sign) in 11 lowest reported temperatures of growth, most of all on the nitrides, against 79 K for guessing their median. In 11 temperatures of decomposition, many only bounds and none on Cu or Ni, it was off by 264 K (51%; +264 K), or 135 K (26%; +84 K) with graphite, against 66 K. Those figures count as 650 °C the 2 that didn't grow below that, and the 7 that didn't decompose (1 with graphite)."], "members": [{"member": "Rh(100)", "note": "Perhaps lower in rev-vdW-DF2, r²SCAN+rVV10, optB88-vdW and RPBE. The precursor's carbon has no sink in the model's main runs, so any that stays shuts the face, and limits the growth by assumption. A lack of deposition by the precursor alone, or a window's upper end, is therefore no sign that it's stable. Only bare C atoms and chains become graphite, so any other fragments can jam the face, and delay that by over 100 K. Near or below the simulated amounts of C* and O*, DFT's layers rebuild the face or react, so their saturation is unsure, and a real face may go on reacting.", "rev-vdW-DF2": 323.0, "r²SCAN+rVV10": 323.0, "optB88-vdW": 323.0, "RPBE": 323.0}, {"member": "Rh(111)", "note": "Perhaps lower in rev-vdW-DF2, r²SCAN+rVV10, optB88-vdW and RPBE. The precursor's carbon has no sink in the model's main runs, so any that stays shuts the face, and limits the growth by assumption. A lack of deposition by the precursor alone, or a window's upper end, is therefore no sign that it's stable. Only bare C atoms and chains become graphite, so any other fragments can jam the face, and delay that by over 100 K.", "rev-vdW-DF2": 323.0, "r²SCAN+rVV10": 323.0, "optB88-vdW": 323.0, "RPBE": 323.0}, {"member": "Rh(211)", "note": "Perhaps lower in rev-vdW-DF2, r²SCAN+rVV10, optB88-vdW and RPBE. In the model all sites are alike, and each fragment and top has the best place that was found, so on this face every site can act as the step's edge, and the terraces have no paths of their own. As the precursor lands, a ligand already lets go of much of its hold on the metal, so its binding includes that, and its first barriers aren't those of the whole molecule. Whether a search finds such a form is partly chance, and can make similar precursors' binding differ by over 2 eV. The precursor's carbon has no sink in the model's main runs, so any that stays shuts the face, and limits the growth by assumption. A lack of deposition by the precursor alone, or a window's upper end, is therefore no sign that it's stable. Only bare C atoms and chains become graphite, so any other fragments can jam the face, and delay that by over 100 K.", "rev-vdW-DF2": 323.0, "r²SCAN+rVV10": 323.0, "optB88-vdW": 323.0, "RPBE": 323.0}], "agreement": {"margin": 25.0, "all methods but RPBE": {"on_each_member's_sign": {"agree": 3, "disagree": 0}, "on_each_pair's_order": {"agree": 0, "disagree": 0, "too_close_to_tell": 3}}, "all methods": {"on_each_member's_sign": {"agree": 3, "disagree": 0}, "on_each_pair's_order": {"agree": 0, "disagree": 0, "too_close_to_tell": 3}}, "r²SCAN+rVV10 against rev-vdW-DF2": {"on_each_member's_sign": {"agree": 3, "disagree": 0}, "on_each_pair's_order": {"agree": 0, "disagree": 0, "too_close_to_tell": 3}, "mean_difference": 0.0, "mean_absolute_difference_as_percent_of_the_mean_size": 0.0, "mean_absolute_difference_in_changes_between_members_as_percent_of_their_mean_size": null}, "optB88-vdW against rev-vdW-DF2": {"on_each_member's_sign": {"agree": 3, "disagree": 0}, "on_each_pair's_order": {"agree": 0, "disagree": 0, "too_close_to_tell": 3}, "mean_difference": 0.0, "mean_absolute_difference_as_percent_of_the_mean_size": 0.0, "mean_absolute_difference_in_changes_between_members_as_percent_of_their_mean_size": null}, "RPBE against rev-vdW-DF2": {"on_each_member's_sign": {"agree": 3, "disagree": 0}, "on_each_pair's_order": {"agree": 0, "disagree": 0, "too_close_to_tell": 3}, "mean_difference": 0.0, "mean_absolute_difference_as_percent_of_the_mean_size": 0.0, "mean_absolute_difference_in_changes_between_members_as_percent_of_their_mean_size": null}}}, {"quantity": "the lowest temperature at which the precursor by itself goes on depositing if its carbon can also become graphite with no barrier, in K", "methods_and_checks": ["Our own mean-field simulations of thermal ALD on one face of the film, every 25 °C from 50 to 650 °C, with rate constants from plane-wave DFT: rev-vdW-DF2's structures and vibrations, and each functional's single points. Doses are 10 Pa of the precursor for 2 s and 100 Pa of each co-reactant for 10 s. optB88-vdW is close kin to rev-vdW-DF2, and RPBE has no dispersion, which can give a molecule a false barrier to landing. The model has only the film's own surface and buries free carbon only where a quantity says so, so it can miss the decomposition that ends a real window. It assumes that by-products never return, so that an uphill cycle can run, that a dose of Si or B limits itself, and that just one layer of a compound film can react in a cycle, and mixes freely. It also assumes that H and a co-reactant's own species don't crowd the precursor's, though in DFT's layers they do. Many windows rest on that, so a note gives rev-vdW-DF2's value with shared crowding where it differs. Each cycle has its own list of steps, whose choice can change a carbon-bearing precursor's growth hundreds of times, and decide whether there is any. A full layer can jam, since a step's products need their whole size in it, which can give a false lack of growth. Growth counts as the film's where it's near its composition, the precursor doesn't go on depositing with its residues, and no one foreign solid stays favoured, with over one atom a nm² of its foreign elements on the face, through all the doses (in unlimited growth, the precursor's) of the last cycle, or of most of the last ones where they swing. One usually is after some dose, so a real film may be impure. Growth doesn't count as self-limited where a longer dose of the precursor, or of a co-reactant with Al or Zn, was found to raise the deposit steeply, to several layers. All four functionals put every checked deposition from a halide, a carbonyl or RuO4 too far uphill, by about half of its enthalpy's mean size, so a lack of growth, or etching, may be false even where they agree. This model missed our pass mark against published processes (70% of each outcome right, and temperatures within 50 K, better than guessing their median and 75% in order). So did an earlier version, whose cases guided its changes. It ran at its own doses, on flat faces, and is fitted to no case, but wasn't built blind to any. Growth counted, self-limited or not, at any temperature that the paper tried, unless one foreign solid stayed favoured. The figures are rev-vdW-DF2's. Its new cases are too few for a pass. Of 6 processes that grew the metal, it grew it in 3, but all of those are just old cases with one more dose. In 6 that grew an oxide or a nitride, it grew no metal, but nothing else either. For 7 precursors, its temperatures of decomposition were a mean 219 K from the published ones (42% of the absolute temperature; +162 K with its sign), or 120 K (23%; +40 K) if their carbon can become graphite, against 85 K for guessing their median. Many of the published ones are only upper bounds, and one is disputed. On the old cases, which are no test of the changes, it grew the metal in 19 of the 24 that did (RPBE in 4, and rev-vdW-DF2 in 2 if every adsorbate crowds every other), and wrongly in 3 of the 11 that didn't. It was off by 78 K (16%; +58 K) in 18 lowest reported temperatures of growth, against 47 K for guessing, and by 267 K (50%; +255 K) in 8 of decomposition, or 126 K (24%; +37 K) with graphite, against 86 K. Temperatures outside 50 to 650 °C count as those ends, and without graphite 9 of the 15 precursors didn't decompose below 650 °C. Most of the processes that grew the metal burn the ligands of Ru, Rh or Ir, and none confirms the model's growth from a chloride, or of a silicide or an aluminide. The model also missed our pass mark on published processes for Co, Cu, Ni, Pt, W and four nitrides, with no silicide or aluminide among them. They were listed beforehand, but the model was then changed after runs on closely related cycles, and a few weren't calculated. In rev-vdW-DF2 it grew the metal in 13 of 15 that did (7 if every adsorbate crowds every other, and 4 in RPBE), though two of those were only a Cu precursor's own decomposition. The count stayed at 13 until more of nitrogen's steps were added, which made it 14, but that came after these results had been seen, so the gain is no test. It grew the metal in just 2 of 12 more that had been set aside as poorer tests. It grew a conducting nitride in 2 of 10 that did, and only from 450 °C. Of 28 that gave an oxide, another nitride or nothing, it wrongly grew the conductor in 11 (4 with that crowding), and nothing in 14. With O₂ or O₃ as the only co-reactant, all 12 processes of Co, Cu, Ni and W really gave oxides, but it gave the metal in 7. It was off by a mean 122 K (23% of the absolute temperature; +89 K with its sign) in 11 lowest reported temperatures of growth, most of all on the nitrides, against 79 K for guessing their median. In 11 temperatures of decomposition, many only bounds and none on Cu or Ni, it was off by 264 K (51%; +264 K), or 135 K (26%; +84 K) with graphite, against 66 K. Those figures count as 650 °C the 2 that didn't grow below that, and the 7 that didn't decompose (1 with graphite)."], "members": [{"member": "Rh(100)", "note": "With shared crowding, 498 K. The precursor's carbon has no sink in the model's main runs, so any that stays shuts the face, and limits the growth by assumption. A lack of deposition by the precursor alone, or a window's upper end, is therefore no sign that it's stable. Only bare C atoms and chains become graphite, so any other fragments can jam the face, and delay that by over 100 K. Near or below the simulated amounts of C* and O*, DFT's layers rebuild the face or react, so their saturation is unsure, and a real face may go on reacting.", "rev-vdW-DF2": 448.0, "r²SCAN+rVV10": 448.0, "optB88-vdW": 448.0, "RPBE": 473.0}, {"member": "Rh(111)", "note": "The precursor's carbon has no sink in the model's main runs, so any that stays shuts the face, and limits the growth by assumption. A lack of deposition by the precursor alone, or a window's upper end, is therefore no sign that it's stable. Only bare C atoms and chains become graphite, so any other fragments can jam the face, and delay that by over 100 K.", "rev-vdW-DF2": 473.0, "r²SCAN+rVV10": 498.0, "optB88-vdW": 448.0, "RPBE": 448.0}, {"member": "Rh(211)", "note": "In the model all sites are alike, and each fragment and top has the best place that was found, so on this face every site can act as the step's edge, and the terraces have no paths of their own. As the precursor lands, a ligand already lets go of much of its hold on the metal, so its binding includes that, and its first barriers aren't those of the whole molecule. Whether a search finds such a form is partly chance, and can make similar precursors' binding differ by over 2 eV. The precursor's carbon has no sink in the model's main runs, so any that stays shuts the face, and limits the growth by assumption. A lack of deposition by the precursor alone, or a window's upper end, is therefore no sign that it's stable. Only bare C atoms and chains become graphite, so any other fragments can jam the face, and delay that by over 100 K.", "rev-vdW-DF2": 473.0, "r²SCAN+rVV10": 473.0, "optB88-vdW": 498.0, "RPBE": 448.0}], "agreement": {"margin": 25.0, "all methods but RPBE": {"on_each_member's_sign": {"agree": 3, "disagree": 0}, "on_each_pair's_order": {"agree": 0, "disagree": 0, "too_close_to_tell": 3}}, "all methods": {"on_each_member's_sign": {"agree": 3, "disagree": 0}, "on_each_pair's_order": {"agree": 0, "disagree": 0, "too_close_to_tell": 3}}, "r²SCAN+rVV10 against rev-vdW-DF2": {"on_each_member's_sign": {"agree": 3, "disagree": 0}, "on_each_pair's_order": {"agree": 0, "disagree": 0, "too_close_to_tell": 3}, "mean_difference": 8.33, "mean_absolute_difference_as_percent_of_the_mean_size": 1.8, "mean_absolute_difference_in_changes_between_members_as_percent_of_their_mean_size": null}, "optB88-vdW against rev-vdW-DF2": {"on_each_member's_sign": {"agree": 3, "disagree": 0}, "on_each_pair's_order": {"agree": 0, "disagree": 0, "too_close_to_tell": 3}, "mean_difference": 0.0, "mean_absolute_difference_as_percent_of_the_mean_size": 3.6, "mean_absolute_difference_in_changes_between_members_as_percent_of_their_mean_size": null}, "RPBE against rev-vdW-DF2": {"on_each_member's_sign": {"agree": 3, "disagree": 0}, "on_each_pair's_order": {"agree": 0, "disagree": 0, "too_close_to_tell": 3}, "mean_difference": -8.33, "mean_absolute_difference_as_percent_of_the_mean_size": 5.4, "mean_absolute_difference_in_changes_between_members_as_percent_of_their_mean_size": null}}}, {"quantity": "the width of the film's window of self-limited growth up to 400 °C, in K (25 for each temperature in it)", "methods_and_checks": ["Our own mean-field simulations of thermal ALD on one face of the film, every 25 °C from 50 to 650 °C, with rate constants from plane-wave DFT: rev-vdW-DF2's structures and vibrations, and each functional's single points. Doses are 10 Pa of the precursor for 2 s and 100 Pa of each co-reactant for 10 s. optB88-vdW is close kin to rev-vdW-DF2, and RPBE has no dispersion, which can give a molecule a false barrier to landing. The model has only the film's own surface and buries free carbon only where a quantity says so, so it can miss the decomposition that ends a real window. It assumes that by-products never return, so that an uphill cycle can run, that a dose of Si or B limits itself, and that just one layer of a compound film can react in a cycle, and mixes freely. It also assumes that H and a co-reactant's own species don't crowd the precursor's, though in DFT's layers they do. Many windows rest on that, so a note gives rev-vdW-DF2's value with shared crowding where it differs. Each cycle has its own list of steps, whose choice can change a carbon-bearing precursor's growth hundreds of times, and decide whether there is any. A full layer can jam, since a step's products need their whole size in it, which can give a false lack of growth. Growth counts as the film's where it's near its composition, the precursor doesn't go on depositing with its residues, and no one foreign solid stays favoured, with over one atom a nm² of its foreign elements on the face, through all the doses (in unlimited growth, the precursor's) of the last cycle, or of most of the last ones where they swing. One usually is after some dose, so a real film may be impure. Growth doesn't count as self-limited where a longer dose of the precursor, or of a co-reactant with Al or Zn, was found to raise the deposit steeply, to several layers. All four functionals put every checked deposition from a halide, a carbonyl or RuO4 too far uphill, by about half of its enthalpy's mean size, so a lack of growth, or etching, may be false even where they agree. This model missed our pass mark against published processes (70% of each outcome right, and temperatures within 50 K, better than guessing their median and 75% in order). So did an earlier version, whose cases guided its changes. It ran at its own doses, on flat faces, and is fitted to no case, but wasn't built blind to any. Growth counted, self-limited or not, at any temperature that the paper tried, unless one foreign solid stayed favoured. The figures are rev-vdW-DF2's. Its new cases are too few for a pass. Of 6 processes that grew the metal, it grew it in 3, but all of those are just old cases with one more dose. In 6 that grew an oxide or a nitride, it grew no metal, but nothing else either. For 7 precursors, its temperatures of decomposition were a mean 219 K from the published ones (42% of the absolute temperature; +162 K with its sign), or 120 K (23%; +40 K) if their carbon can become graphite, against 85 K for guessing their median. Many of the published ones are only upper bounds, and one is disputed. On the old cases, which are no test of the changes, it grew the metal in 19 of the 24 that did (RPBE in 4, and rev-vdW-DF2 in 2 if every adsorbate crowds every other), and wrongly in 3 of the 11 that didn't. It was off by 78 K (16%; +58 K) in 18 lowest reported temperatures of growth, against 47 K for guessing, and by 267 K (50%; +255 K) in 8 of decomposition, or 126 K (24%; +37 K) with graphite, against 86 K. Temperatures outside 50 to 650 °C count as those ends, and without graphite 9 of the 15 precursors didn't decompose below 650 °C. Most of the processes that grew the metal burn the ligands of Ru, Rh or Ir, and none confirms the model's growth from a chloride, or of a silicide or an aluminide. The model also missed our pass mark on published processes for Co, Cu, Ni, Pt, W and four nitrides, with no silicide or aluminide among them. They were listed beforehand, but the model was then changed after runs on closely related cycles, and a few weren't calculated. In rev-vdW-DF2 it grew the metal in 13 of 15 that did (7 if every adsorbate crowds every other, and 4 in RPBE), though two of those were only a Cu precursor's own decomposition. The count stayed at 13 until more of nitrogen's steps were added, which made it 14, but that came after these results had been seen, so the gain is no test. It grew the metal in just 2 of 12 more that had been set aside as poorer tests. It grew a conducting nitride in 2 of 10 that did, and only from 450 °C. Of 28 that gave an oxide, another nitride or nothing, it wrongly grew the conductor in 11 (4 with that crowding), and nothing in 14. With O₂ or O₃ as the only co-reactant, all 12 processes of Co, Cu, Ni and W really gave oxides, but it gave the metal in 7. It was off by a mean 122 K (23% of the absolute temperature; +89 K with its sign) in 11 lowest reported temperatures of growth, most of all on the nitrides, against 79 K for guessing their median. In 11 temperatures of decomposition, many only bounds and none on Cu or Ni, it was off by 264 K (51%; +264 K), or 135 K (26%; +84 K) with graphite, against 66 K. Those figures count as 650 °C the 2 that didn't grow below that, and the 7 that didn't decompose (1 with graphite)."], "members": [{"member": "Rh(100)", "note": "With shared crowding, 275 K. The precursor's own deposition leaves 150 K of rev-vdW-DF2's window if its carbon can also become graphite with no barrier. At 225 °C rev-vdW-DF2 favours solid C after Rh(CH2CHCH2)(CO)2, by 0.90 eV an atom; and RhO2 after O3, by 0.50 eV an atom. The model keeps such atoms on top, for another dose to remove, so a real film may be less pure, or that solid. The precursor's carbon has no sink in the model's main runs, so any that stays shuts the face, and limits the growth by assumption. A lack of deposition by the precursor alone, or a window's upper end, is therefore no sign that it's stable. Only bare C atoms and chains become graphite, so any other fragments can jam the face, and delay that by over 100 K. RhO2 leaves as fast as its vapour pressure in the model allows at 350 to 450 °C in RPBE. That rate is an upper bound, and the pressure can be several powers of ten off, so any etching, onset or end of growth there is unsure. Near or below the simulated amounts of C* and O*, DFT's layers rebuild the face or react, so their saturation is unsure, and a real face may go on reacting.", "rev-vdW-DF2": 375.0, "r²SCAN+rVV10": 375.0, "optB88-vdW": 375.0, "RPBE": 350.0}, {"member": "Rh(111)", "note": "With shared crowding, 0 K. The precursor's own deposition leaves 100 K of rev-vdW-DF2's window if its carbon can also become graphite with no barrier. The model keeps such atoms on top, for another dose to remove, so a real film may be less pure, or that solid. The precursor's carbon has no sink in the model's main runs, so any that stays shuts the face, and limits the growth by assumption. A lack of deposition by the precursor alone, or a window's upper end, is therefore no sign that it's stable. Only bare C atoms and chains become graphite, so any other fragments can jam the face, and delay that by over 100 K."}, {"member": "Rh(211)", "note": "With shared crowding, 75 K. The precursor's own deposition leaves 150 K of rev-vdW-DF2's window if its carbon can also become graphite with no barrier. At 225 °C rev-vdW-DF2 favours solid C after Rh(CH2CHCH2)(CO)2, by 1.05 eV an atom; and RhO2 after O3, by 1.13 eV an atom. The model keeps such atoms on top, for another dose to remove, so a real film may be less pure, or that solid. In the model all sites are alike, and each fragment and top has the best place that was found, so on this face every site can act as the step's edge, and the terraces have no paths of their own. As the precursor lands, a ligand already lets go of much of its hold on the metal, so its binding includes that, and its first barriers aren't those of the whole molecule. Whether a search finds such a form is partly chance, and can make similar precursors' binding differ by over 2 eV. The precursor's carbon has no sink in the model's main runs, so any that stays shuts the face, and limits the growth by assumption. A lack of deposition by the precursor alone, or a window's upper end, is therefore no sign that it's stable. Only bare C atoms and chains become graphite, so any other fragments can jam the face, and delay that by over 100 K. RhO2 leaves as fast as its vapour pressure in the model allows at 375 to 650 °C in RPBE. That rate is an upper bound, and the pressure can be several powers of ten off, so any etching, onset or end of growth there is unsure. Such swings need the model's uniform layer, and may not be real.", "rev-vdW-DF2": 375.0, "r²SCAN+rVV10": 375.0, "optB88-vdW": 275.0, "RPBE": 375.0}]}]}